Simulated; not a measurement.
{"property": "ideal strength in uniaxial strain", "host": "RuSi", "host_structure": "B2", "load": "uniaxial strain normal to (1 1 1)", "series": ["Ideal strengths of B2 RuSi", "The ideal strength of B2 crystals in uniaxial strain normal to (1 1 1)"], "definition": "The crystal is stretched along z, the normal to (1 1 1), with that plane's lattice held, as in a film on a rigid substrate. Its atoms relax, and its planes may slide. The x axis is along [1 -1 0]. The ideal strength is the first peak of the true stress against the engineering strain, along a path that keeps the cell's periodicity and the symmetry that the load leaves. It is an upper bound for a crystal with no defects, and real ones usually fail far below it.", "method": "r²SCAN, PBEsol and RPBE each relaxed the crystal and followed its own path, in VASP 6.6.1 (a patched build), in a cell of 2 atoms with 6,750 k-points and Methfessel–Paxton smearing of 0.2 eV. All values are from plane waves to 600 eV and the PAW datasets Ru_sv_GW and Si. Stresses were corrected for the basis's Pulay stress. An optimiser of ours relaxed whatever the load's symmetry leaves free, until what was left should change the stress by about 1% or 0.02 GPa, though a point, even the peak, can be some 6% high where the crystal is about to give way. A fall of under 2% or 0.12 GPa isn't counted as a peak. The peak is the highest calculated point, so its strain can be off by half a step, and its stress can be about 2% low. The runs had no spin, and at the highest stress a start from parallel moments found no lower state. r²SCAN's path was tested near its highest stress, and further back if it was unstable there. The test took the phonons by finite displacements (Phonopy), at the 16 wavevectors of a supercell of 32 atoms with 200 k-points, and long waves in every direction from the elastic constants under that stress. It misses instabilities at other wavevectors, and any that has healed by that strain. Wavevectors are in the conventional cell's reciprocal vectors. A long wave's stiffness isn't given where a phonon at Γ is imaginary. There is no spin–orbit coupling, zero-point motion or temperature.", "known_errors": "Values of this sort haven't been checked against measurements. In a sample of cases, a finer k-mesh with less smearing moved most peaks by under 1%, but several metals' by up to 7%. Where a curve pauses, the mesh can also decide whether that pause counts as the first peak, and so change the value severalfold. Single points in a second code, our DFT code, on the same structures gave most peak stresses within 2%, and all over 1 GPa within 6%. A metal's first slope is less certain than its peak. ", "peak_stress_GPa": {"r2SCAN": null, "PBEsol": 35.9, "RPBE": 30.5}, "agreement": "The methods span 5.4 GPa, or 16% of their mean size.", "strain_at_the_peak_percent": {"r2SCAN": null, "PBEsol": 48.0, "RPBE": 48.0}, "how_the_path_ends": {"r2SCAN": "The stress hadn't clearly fallen at a strain of 72.0%, where the path was ended. Its highest was 33.7 GPa.", "PBEsol and RPBE": "The stress passes through a smooth peak."}, "earlier_instability": "In r²SCAN the path becomes unstable at about 7.0% strain and 19.6 GPa, which is 58% of its highest stress, by a soft phonon at Γ. Beyond that the crystal would leave this path. It may fail there, or turn into a less symmetric form that carries more, which wasn't followed.", "unstrained_crystal": {"space_group": "Pm-3m (221)", "conventional_cell_to_which_the_indices_refer": {"r2SCAN": {"a_ang": 2.913}, "PBEsol": {"a_ang": 2.911}, "RPBE": {"a_ang": 2.948}}, "modulus_under_this_load_from_the_elastic_constants_r2SCAN_GPa": 378, "the_same_from_a_parabola_through_the_path's_first_three_points_r2SCAN_GPa": 371, "structure_r2SCAN": {"cell_ang": [[2.06, 1.189, 1.682], [-2.06, 1.189, 1.682], [0.0, -2.379, 1.682]], "atoms_ang": ["Ru 0.000 0.000 0.000", "Si 0.000 0.000 2.523"]}}, "path_r2SCAN": {"columns": ["strain_percent", "stress_GPa", "energy_meV_per_atom", "volume_change_percent", "the_Ru–Si_bond_that_stretches_most_ang"], "rows": ["0.0 | 0.0 | 0.0 | 0.0 | 2.523", "1.2 | 4.29 | 2.0 | 1.2 | 2.553", "3.0 | 10.1 | 12.0 | 3.0 | 2.599", "6.0 | 17.8 | 44.5 | 6.0 | 2.674", "9.0 | 23.4 | 92.3 | 9.0 | 2.75", "12.0 | 27.4 | 151.3 | 12.0 | 2.826", "15.0 | 30.1 | 218.0 | 15.0 | 2.901", "18.0 | 31.8 | 289.7 | 18.0 | 2.977", "21.0 | 32.7 | 364.4 | 21.0 | 3.053", "24.0 | 33.2 | 440.7 | 24.0 | 3.128", "27.0 | 33.4 | 517.6 | 27.0 | 3.204", "30.0 | 33.4 | 594.9 | 30.0 | 3.28", "33.0 | 33.5 | 672.2 | 33.0 | 3.355", "36.0 | 33.5 | 749.7 | 36.0 | 3.431", "39.0 | 33.5 | 827.2 | 39.0 | 3.507", "42.0 | 33.5 | 904.7 | 42.0 | 3.582", "45.0 | 33.6 | 982.3 | 45.0 | 3.658", "48.0 | 33.6 | 1060.1 | 48.0 | 3.734", "51.0 | 33.7 | 1138.0 | 51.0 | 3.81", "54.0 | 33.7 | 1216.0 | 54.0 | 3.885", "57.0 | 33.7 | 1294.1 | 57.0 | 3.961", "60.0 | 33.7 | 1372.1 | 60.0 | 4.037", "63.0 | 33.6 | 1450.0 | 63.0 | 4.112", "66.0 | 33.5 | 1527.7 | 66.0 | 4.188", "69.0 | 33.4 | 1605.1 | 69.0 | 4.264", "72.0 | 33.2 | 1682.3 | 72.0 | 4.339"]}, "tests_of_stability_r2SCAN": {"columns": ["strain_percent", "lowest_phonon", "stiffness_of_the_softest_long_wave_GPa"], "rows": ["6.0 | 2.04 THz at Γ | 59.5", "9.0 | 2.95i THz at Γ | –", "12.0 | 4.16i THz at Γ | –", "21.0 | 5.39i THz at Γ | –"]}, "path_PBEsol_strain_percent_and_stress_GPa": "0.0 -0.03; 1.2 4.29; 3.0 10.1; 6.0 17.8; 9.0 23.5; 12.0 27.6; 15.0 30.5; 18.0 32.4; 21.0 33.6; 24.0 34.4; 27.0 34.9; 30.0 35.2; 33.0 35.4; 36.0 35.6; 39.0 35.7; 42.0 35.8; 45.0 35.9; 48.0 35.9; 51.0 35.9; 54.0 35.8; 57.0 35.7; 60.0 35.6; 63.0 35.4; 66.0 35.2", "path_RPBE_strain_percent_and_stress_GPa": "0.0 0.01; 1.2 3.79; 3.0 8.75; 6.0 15.3; 9.0 20.2; 12.0 23.6; 15.0 26.0; 18.0 27.6; 21.0 28.6; 24.0 29.2; 27.0 29.6; 30.0 29.8; 33.0 30.0; 36.0 30.2; 39.0 30.3; 42.0 30.4; 45.0 30.5; 48.0 30.5; 51.0 30.5; 54.0 30.5; 57.0 30.4; 60.0 30.3; 63.0 30.1; 66.0 29.9; 69.0 29.7", "at_the_highest_stress_r2SCAN": {"space_group": "R-3m (166)", "stresses_xx_yy_zz_yz_xz_xy_GPa_tension_positive": [32.8, 32.8, 33.7, 0.0, 0.0, 0.0], "bonds_in_the_cell_with_their_lengths_unstrained_and_here_ang": ["2 Ru–Si: 2.52 to 3.89", "3 Ru–Ru: 2.91 to 3.52", "3 Si–Si: 2.91 to 3.52", "6 Ru–Si: 2.52 to 2.71"], "structure": {"cell_ang": [[2.06, 1.189, 2.59], [-2.06, 1.189, 2.59], [0.0, -2.379, 2.59]], "atoms_ang": ["Ru 0.000 0.000 0.000", "Si 0.000 0.000 3.885"]}}, "run_times": ["r²SCAN relaxation of the crystal, in VASP (2 atoms): 210 s on 16 vCPUs (AMD EPYC).", "r²SCAN relaxations along the path, in VASP (2 atoms): 944 s on 16 vCPUs (AMD EPYC).", "r²SCAN single point at the peak, and a trial of moments, in VASP (2 atoms): 365 s on 16 vCPUs (AMD EPYC).", "r²SCAN phonons and stiffness of the unstrained crystal, in VASP (32 atoms): 1,200 s on 32 vCPUs (AMD EPYC).", "r²SCAN phonons and stiffness of the strained crystal, in VASP, 4 runs (32 atoms): 2,239 to 3,502 s each on 32 vCPUs (AMD EPYC, Intel Xeon).", "PBEsol relaxation of the crystal, in VASP (2 atoms): 18 s on 16 vCPUs (AMD EPYC).", "PBEsol relaxations along the path, in VASP (2 atoms): 423 s on 16 vCPUs (Intel Xeon).", "RPBE relaxation of the crystal, in VASP (2 atoms): 32 s on 16 vCPUs (AMD EPYC).", "RPBE relaxations along the path, in VASP (2 atoms): 538 s on 16 vCPUs (AMD EPYC)."]}